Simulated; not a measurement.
{"formula": "Sr6Pt(CN2)2N3", "space_group": "P2_12_12", "property": "orbital make-up of the electronic states", "method": {"name": "r²SCAN, with Löwdin's projections of the states", "program": "our DFT code", "known_error": "In our tests on 61 crystals, our DFT code and VASP agreed within 0.05 eV on a centre and 1 point on a share nine times in ten, but another choice of orbitals often changes a share by 10 to 60% of itself, and typically moves a centre by 0.1 eV, or by 0.3 for an early metal's d and 0.7 for a metal's p."}, "notes": ["Our DFT code projects the states on free atoms' orbitals, made orthogonal by Löwdin's method, and our own script averages over energy, so counts and shares are approximate.", "A shell's centre is the mean energy of the middle 80% of its filled states, over all its element's atoms, and its marks are the means around their 10% and 90% points. Its count includes its share of the bonds, so a formally empty shell has one too.", "What a shell has below the lowest energy that is counted, as in the 2s bands of N, O and F, is left out, so its count can be short.", "Energies are from the valence-band top, and states are counted down to −12 eV. A shell may have gaps between its marks, so its centre is a mean and needn't be a level. Weight in a distant band can pull a mark far out, and the centre too.", "The shares of the highest filled and the lowest empty state are means over any states that are degenerate with them. Those within 0.3 eV can differ, since a flatter band nearby can outweigh that state.", "The rest of the states lies in shells that aren't named, such as most elements' outer s, or in no orbital, as between the atoms. Most metals' empty p shells aren't projected on, so their neighbours' counts and shares take in part of that weight.", "The empty d shell of Sr is projected on for the shares, and not for the counts.", "The d shell of Sr is wide enough to take in part of the neighbours' states, so its weight in the filled states can be too high.", "These states are calculated without spin–orbit coupling, which would split Pt 5d.", "The remaining notes are on the crystal's structure and ground state.", "r²SCAN can choose the wrong magnetic order, or give one to a crystal that really has none."], "caution": "The crystal's structure or ground state is in some doubt; see the notes after the results.", "values": {"filled_shells": {"Pt 5d": {"electrons_per_atom": 8.7, "centre_eV": -3.23, "lower_mark_eV": -4.7, "upper_mark_eV": -1.0}, "C 2p": {"electrons_per_atom": 2.0, "centre_eV": -7.3, "lower_mark_eV": -7.6, "upper_mark_eV": -6.8}, "N 2p": {"electrons_per_atom": 4.3, "centre_eV": -3.76, "lower_mark_eV": -7.6, "upper_mark_eV": -1.0}}, "shares_within_0.3_eV_of_the_valence_band_top_percent": {"N 2p": 46, "Pt 5d": 34, "Sr 4d": 17, "the rest": 3}, "shares_within_0.3_eV_of_the_conduction_band_bottom_percent": {"N 2p": 46, "Pt 5d": 32, "Sr 4d": 19, "the rest": 3}, "shares_of_the_highest_filled_state_percent": {"N 2p": 45, "Pt 5d": 37, "Sr 4d": 15, "the rest": 3}, "shares_of_the_lowest_empty_state_percent": {"N 2p": 47, "Pt 5d": 28, "Sr 4d": 23, "the rest": 3}}, "structure": {"cell": {"a": 9.993, "b": 14.636, "c": 3.845}, "sites": [["Sr", "4c", 0.0684, 0.3893, 0.4468], ["Sr", "4c", 0.1, 0.8344, -0.0082], ["Sr", "4c", 0.2439, 0.556, 0.9468], ["Pt", "2a", 0, 0, 0.5201], ["C", "4c", 0.2254, 0.2183, 0.6763], ["N", "2b", 0, 0.5, 0.9404], ["N", "4c", 0.1304, 0.2442, 0.8541], ["N", "4c", 0.1717, 0.6931, 0.4735], ["N", "4c", 0.1818, 0.9413, 0.5246]], "relaxed_in": "r²SCAN", "starting_structure": "a guess, made by putting other elements into another crystal's structure, and relaxing or resizing it with learned potentials"}, "ground_state": {"method": "r²SCAN", "program": "our DFT code", "energy_above_hull_meV_per_atom": 0, "magnetic_order": "antiferromagnetic", "kind_of_order_is_decided_in_this_method": false}, "notes_on_the_results": {"notes": ["The remaining notes are on the crystal's structure and ground state.", "The magnetic order is undecided, since the lowest states are too close to rank with confidence.", "In its magnetic order, a distortion shifts atoms by up to 0.02 Å, which is averaged out in the structure that is given.", "The ground state's band edges weren't searched for again with spin–orbit coupling, so its gap with that may be too wide.", "In r²SCAN, a gap as narrow as this crystal's is often half the real one, or less."]}, "run_times": {"this_property": ["Our DFT code, r²SCAN single point with density of states, 2 runs (64 atoms, 72 k-points, 180-point k-mesh for the density of states, spin-polarised): 43 to 46 min each on 16 vCPUs (AMD EPYC).", "Of these, the runs added for the analysis of the shells (methods run: r²SCAN) used 12 vCPU-hours.", "Of these, the runs added for the analysis of the band edges (methods run: r²SCAN) used 11 vCPU-hours.", "A calculation may also rest on runs that weren't added for it."]}}